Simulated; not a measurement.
{"property": "nucleation of a metal on a surface: a small cluster, flat against heaped", "metal": "Ru", "atoms": 5, "substrate": "bare MgO(100)", "series": ["Ru clusters on bare MgO(100), by the number of atoms", "Clusters of 5 atoms on bare MgO(100), by the metal", "Clusters of 5 Ru atoms, by the substrate"], "slab": "The slab was cut from the bulk crystal, with 3 planes, of which the lowest is held. Its back is bare and relaxed. Its cell has 96 atoms.", "method": "Plane-wave PAW DFT, with a dipole correction, a 2×2 k-mesh shifted off Γ and 0.03 eV of Gaussian smearing, from which the energies are extrapolated to none. r²SCAN+rVV10 (cutoff 570 eV) chose the structures. PBEsol (510 eV) and rev-vdW-DF2 (510 eV) relaxed those again wherever they give a value, with no wider search. All are on r²SCAN+rVV10's lattice. In the DFT code each final energy had a search for lower electronic states with collinear spins, which doesn't try every magnetic order. There is no spin–orbit, zero-point or thermal term, and no vibrations were calculated. The free atom is in each method's lowest state, which needn't be the real atom's.", "search": "The learned potentials PET-MAD-S v1.6.0 and PET-OMat-S v1.0.0 (with D3) and a third one relaxed 470 random, grown and altered starts, and any that split or came within 4.3 Å of its periodic image was dropped. r²SCAN+rVV10 at 450 eV on a 1×1 k-mesh shifted off Γ began to relax 21 of their low structures, and went on with 8, of which 5 had the full settings. A potential also chose some of the relaxations' steps, but every structure here ends on DFT's own forces (at most 0.06 eV/Å, or 0.08 in the other relaxed methods).", "definitions": "A cluster is heaped if an atom sits on top of others, or stands over 1.2 Å above one and clearly further from the slab, so an upright one counts. Any other is called flat, and can be tilted, puckered or even three-dimensional. Either may be a saddle. One under which a bond of the slab has parted counts apart, as reacted. Reactions, alloying and defects weren't searched for. But for their difference, the energies are of the lower of flat and heaped, and a positive binding is a gain.", "known_errors": "This method missed our own marks against measurements. In r²SCAN+rVV10, dimers' binding on metals had a median error of 47% (0.09 eV; always guessing the measured median gives 34%), too strong in 6 of 14, with the right sign in 10 of 11 changes over 0.1 eV. Lone atoms' binding, nearly all on metals, had a median error of 26% (0.53 eV; always guessing the measured median gives 15%), too strong in 21 of 26, with the right sign in 48 of 62 changes over 0.1 eV. Whether the flat cluster of six is the lower gave the observed wetting in 50 of 59 pairs, and wrongly said 'wets' in 9 and 'does not wet' in 0, while guessing that metals alone are wetted gets 50. No nitride, silica or passivated face was among these. A search of twice the effort from another seed, on 25 random pairs of this sort, ended over 0.1 eV lower for 8 of 129 structures and as much higher for 1 (by at most 1.2 eV, or 11% of that one's binding against free atoms). It found 6 forms that the first hadn't, and missed 3. With a denser mesh (and a metal one layer thicker) or a wider sheet, the binding per atom of 12 clusters of four against free atoms moved by at most 0.09 eV (2%). Heaped less flat moved by at most 0.11 eV (10% of its mean size), but for one case whose new search missed the lowest heap, by 2.0 eV.", "doubts": ["Some of these results are doubtful; see the notes after them."], "note": "Its flat form's atoms differ in height by 1.2 Å, so that form isn't a level layer.", "energies_eV": {"heaped less flat, for the whole cluster (positive if flat is lower)": {"r²SCAN+rVV10": -1.97, "PBEsol": -1.75, "rev-vdW-DF2": -1.55}, "binding per atom, against lone adatoms": {"r²SCAN+rVV10": 2.42, "PBEsol": 2.99, "rev-vdW-DF2": 2.75}, "binding of the last atom, against a lone adatom": {"r²SCAN+rVV10": 3.75, "PBEsol": 4.32, "rev-vdW-DF2": 4.02}, "energy per atom over the bulk metal": {"r²SCAN+rVV10": 2.92, "PBEsol": 3.1, "rev-vdW-DF2": 2.97}, "binding per atom, against free atoms": {"r²SCAN+rVV10": 3.75, "PBEsol": 4.67, "rev-vdW-DF2": 4.19}, "binding against two clusters, of 3 and 2 atoms": {"r²SCAN+rVV10": 4.05, "PBEsol": 5.41, "rev-vdW-DF2": 4.88}}, "agreement_on_the_sign": {"heaped less flat, for the whole cluster (positive if flat is lower)": "all 3 methods agree", "binding per atom, against lone adatoms": "all 3 methods agree"}, "structures_in_r²SCAN+rVV10": {"surface_cell_ang": [[11.87, 0.0], [0.0, 11.87]], "flat": {"shape": "three-dimensional", "raised_atoms": 0, "distances_between_neighbours_ang": [2.2, 2.28, 2.32, 2.32, 2.38, 3.24], "each_atom's_nearest_in_the_slab_ang": ["Mg 3.14, O 3.57", "O 2.09", "O 2.10", "O 2.23", "O 2.10"], "heights_over_the_clean_slab's_highest_atom_but_H_ang": [3.19, 2.01, 2.04, 2.17, 2.04], "largest_move_of_a_slab_atom_but_H_ang": 0.2, "bader_charge_e": -0.63, "atoms'_Hirshfeld_moments_muB": [2.1, -0.1, 0.2, 2.3, 1.2], "moment_of_the_cell_muB": 6.0, "highest_filled_and_lowest_empty_level_on_the_mesh_from_the_vacuum_eV": [-4.18, -3.56], "binding_within_the_cluster_lifted_off_and_frozen_eV": 12.88, "binding_of_that_frozen_cluster_to_the_slab_eV": 3.92, "distance_to_its_periodic_image_ang": 8.2, "atoms_from_its_middle_ang": ["Ru 1.77 2.17 0.90", "Ru 0.77 0.61 -0.28", "Ru 0.70 -1.67 -0.25", "Ru -1.62 -1.71 -0.12", "Ru -1.62 0.60 -0.25"], "nearest_slab_atoms_ang": ["O 0.99 0.88 -2.34", "O -2.03 0.94 -2.28", "O 1.04 -2.13 -2.27", "O -2.01 -2.10 -2.28", "Mg -0.52 -0.60 -2.42", "Mg 2.59 -0.58 -2.29", "Mg -0.49 2.48 -2.28", "Mg -3.55 -0.59 -2.27", "Mg -0.50 -3.65 -2.28", "Mg 2.52 2.42 -2.14", "Mg -3.51 2.43 -2.31", "Mg 2.52 -3.60 -2.31"]}, "heaped": {"shape": "three-dimensional", "raised_atoms": 1, "distances_between_neighbours_ang": [2.24, 2.37, 2.38, 2.39, 2.45, 2.46, 2.63, 2.64], "each_atom's_nearest_in_the_slab_ang": ["O 2.19", "O 2.19", "O 2.18", "O 2.18", "Mg 4.13"], "heights_over_the_clean_slab's_highest_atom_but_H_ang": [2.11, 2.11, 2.14, 2.14, 4.04], "largest_move_of_a_slab_atom_but_H_ang": 0.11, "bader_charge_e": -0.51, "atoms'_Hirshfeld_moments_muB": [1.1, 1.1, 1.7, 1.7, 1.8], "moment_of_the_cell_muB": 8.0, "highest_filled_and_lowest_empty_level_on_the_mesh_from_the_vacuum_eV": [-3.92, -3.39], "binding_within_the_cluster_lifted_off_and_frozen_eV": 14.21, "binding_of_that_frozen_cluster_to_the_slab_eV": 4.56, "distance_to_its_periodic_image_ang": 9.5, "atoms_from_its_middle_ang": ["Ru -1.23 1.12 -0.40", "Ru -1.23 -1.12 -0.40", "Ru 1.15 1.19 -0.37", "Ru 1.15 -1.18 -0.37", "Ru 0.16 0.00 1.54"], "nearest_slab_atoms_ang": ["O 1.47 1.52 -2.50", "O 1.47 -1.52 -2.50", "O -1.60 -1.54 -2.52", "O -1.60 1.54 -2.52", "Mg -0.07 0.00 -2.59", "Mg -3.11 0.00 -2.48", "Mg 2.99 0.00 -2.49", "Mg -0.07 3.05 -2.49", "Mg -0.07 -3.05 -2.49", "Mg 2.95 3.01 -2.53", "Mg 2.95 -3.01 -2.53", "Mg -3.07 3.00 -2.52", "Mg -3.07 -3.00 -2.52"]}}, "lone_adatom": {"binding_against_the_free_atom_eV": {"r²SCAN+rVV10": 1.33, "PBEsol": 1.68, "rev-vdW-DF2": 1.44}, "in_r²SCAN+rVV10": {"each_atom's_nearest_in_the_slab_ang": ["O 1.95"], "heights_over_the_clean_slab's_highest_atom_but_H_ang": [1.99], "largest_move_of_a_slab_atom_but_H_ang": 0.1, "bader_charge_e": -0.23, "atoms'_Hirshfeld_moments_muB": [1.9], "moment_of_the_cell_muB": 2.0, "highest_filled_and_lowest_empty_level_on_the_mesh_from_the_vacuum_eV": [-3.56, -2.34]}}, "free_atom's_unpaired_electrons": {"r²SCAN+rVV10": 4.0, "PBEsol": 4.0, "rev-vdW-DF2": 4.0, "HSE06+D3(BJ)": 4.0}, "bulk_metal_cohesive_energy_eV": {"r²SCAN+rVV10": 6.67, "PBEsol": 7.77, "rev-vdW-DF2": 7.16}, "clean_slab_in_r²SCAN+rVV10": {"band_edges_from_the_vacuum_on_a_2x2_mesh_through_Gamma_eV": [-5.46, -1.36]}, "other_runs": "Those of the lone adatom, the clean slab and the other references are in this pair's record of two atoms, and each smaller cluster's in its own.", "notes_on_the_results": {"doubts": ["The program questioned the state or energy of the flat cluster of 4 in HSE06+D3(BJ) (dispersion_reference_change) and the heaped cluster of 4 in HSE06+D3(BJ) (dispersion_reference_change)."]}, "run_times": ["relaxations with a learned potential, and not DFT, 5 runs (101 atoms): 2 to 21 s each on one shared H100.", "search for a cluster's structures on the learned potential PET-MAD-S v1.6.0 (101 atoms): 690 s on 8 vCPUs (AMD EPYC).", "search for a cluster's structures on the learned potential PET-OMat-S v1.0.0 (101 atoms): 639 s on 8 vCPUs (AMD EPYC).", "r²SCAN+rVV10 points of a first look at a cluster, in the DFT code, 7 runs (101 atoms): 290 to 1,313 s each on 8 vCPUs (AMD EPYC, Intel Xeon).", "r²SCAN+rVV10 points of a first look at a cluster (first steps chosen on PET-MAD-S v1.6.0, corrected to them), in the DFT code, 7 runs (101 atoms): 356 to 569 s each on 8 vCPUs (AMD EPYC).", "r²SCAN+rVV10 points of a first look at a cluster (first steps chosen on PET-OMat-S v1.0.0, corrected to them), in the DFT code, 7 runs (101 atoms): 465 to 1,039 s each on 8 vCPUs (AMD EPYC, Intel Xeon).", "r²SCAN+rVV10 points that relax a cluster (first steps chosen on PET-MAD-S v1.6.0, corrected to them), in the DFT code, 3 runs (101 atoms): 472 to 681 s each on 8 vCPUs (AMD EPYC, Intel Xeon).", "r²SCAN+rVV10 points that relax a cluster (first steps chosen on PET-OMat-S v1.0.0, corrected to them), in the DFT code, 3 runs (101 atoms): 792 to 1,250 s each on 8 vCPUs (AMD EPYC, Intel Xeon).", "r²SCAN+rVV10 points that relax a cluster, with the search for lower states (first steps chosen on PET-MAD-S v1.6.0, corrected to them), in the DFT code, 2 runs (101 atoms): 2,900 to 6,491 s each on 16 vCPUs (AMD EPYC).", "r²SCAN+rVV10 points that relax a cluster, with the search for lower states, in the DFT code, 3 runs (101 atoms): 2,457 to 3,404 s each on 16 vCPUs (AMD EPYC, Intel Xeon).", "r²SCAN+rVV10 points that relax a cluster, in the DFT code, 2 runs (101 atoms): 1,124 to 1,329 s each on 8 vCPUs (Intel Xeon).", "r²SCAN+rVV10 points that relax a cluster, with the search for lower states (first steps chosen on PET-OMat-S v1.0.0, corrected to them), in the DFT code (101 atoms): 2,701 s on 16 vCPUs (AMD EPYC).", "PBEsol points that relax a cluster, with the search for lower states, in the DFT code (101 atoms): 1,100 s on 16 vCPUs (AMD EPYC).", "rev-vdW-DF2 points that relax a cluster, with the search for lower states, in the DFT code (101 atoms): 6,240 s on 16 vCPUs (Intel Xeon Platinum 8259CL).", "r²SCAN+rVV10 single points of a cluster lifted off its slab, with the search for lower states, in the DFT code, 2 runs (5 atoms): 301 to 451 s each on 8 vCPUs (AMD EPYC).", "PBEsol points that relax a cluster, with the search for lower states (first steps chosen on PET-MAD-S v1.6.0, corrected to them), in the DFT code (101 atoms): 796 s on 16 vCPUs (Intel Xeon).", "rev-vdW-DF2 points that relax a cluster, with the search for lower states (first steps chosen on PET-MAD-S v1.6.0, corrected to them), in the DFT code (101 atoms): 773 s on 16 vCPUs (AMD EPYC)."]}